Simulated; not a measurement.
{"material": "Fm-3m Ni(110) on P6₃mc CdS(11-20)", "family": "metals on semiconductors and insulators", "design": {"substrate": "CdS", "film": "Ni", "fit": 1}, "method": "One abrupt interface between two stoichiometric slabs in vacuum, at 0 K, with the film strained to the substrate. Indices are on the axes of each space group's standard setting. Each crystal was relaxed beforehand in r²SCAN+rVV10 in VASP. The learned potential PET-MAD ranked its faces and endings, and with D3 chose the arrangement, and but for magnetic metals and some other magnets set the film's thinning and inner displacements and each slab's far face, which DFT holds as they are. r²SCAN+rVV10 in our DFT code (PAW, 480 eV, dipole correction) relaxed up to 6 Å on each side of the interface, and the same atoms of each slab alone, for up to three pairs of endings. The values are those of the pair with the highest work of separation less the cost of its two cuts, which is the potential's less what the bare slabs gain in DFT. Band edges are those of the unstrained bulk crystals in HSE06, plus any spin–orbit shift from r²SCAN in VASP, lined up by the atoms' potentials in each slab's middle, and followed to the interface along any field there.", "check_against_measurements": {"summary": "The barriers were compared with published measurements on 249 pairs, whatever face was measured and with a pair's two barriers related by its measured gap, and were 0.45 eV off for electrons and 0.53 for holes (root mean square), with the largest misses on wide gaps. Their differences between two substrates under one metal beat predicting none, though for electrons only narrowly without the gaps of over 5 eV, but those between two metals on one substrate didn't: they were 0.44 eV off against 0.38, though 70% of those measured at 0.2 eV or more had the right sign. The works were compared with those of 62 pairs, mostly from liquid drops on ceramics or glass and then raised by 28% (the median by which the solid metals' calculated surface energies exceed their liquids' measured surface tensions), and were 0.76 J/m² too high on average, most of all on nitrides, SiC and diamond, and their differences were worse than predicting none (1.04 against 0.54 J/m²). The dipole is unchecked. Where two metals' barriers were calculated to differ by 0.65 eV or more, the measured difference was typically a third of that, so a ranking of metals is the calculation's, and may not hold in real contacts. The 25 electron barriers that were calculated at 0.6 eV or less, with 1.5 eV or more for holes, were 0.5 eV too low on average. About a fifth of the library was added after this comparison: most of its magnets, ordered alloys and semimetals, every crystal of over 24 atoms, and those with Pr, Nd or a noble gas. Eleven electron barriers with those metals, seven of them Cr's, were then 0.77 eV off, or 0.43 without Cr on BN, which was 2.2 eV too low. Three more were stopped unfinished.", "properties": {"electron barrier": {"bar": "missed, with an error in a change of substrate of 0.63 eV, against a bar of 0.40 and 1.31 for predicting no change", "least_change_taken_as_resolved": "0.65 eV"}, "hole barrier": {"bar": "missed, with an error in a change of substrate of 0.80 eV, against a bar of 0.40 and 1.71 for predicting no change", "least_change_taken_as_resolved": "0.8 eV"}}, "failed": {"a barrier's change between two metals on one substrate": "an error of 0.44 eV, against a bar of 0.40 and 0.38 for predicting no change", "work of separation": "an error in a change of 1.04 J/m², against a bar of 0.45 and 0.54 for predicting no change"}}, "known_limit": "Against measurements of liquid metals on crystals with a gap, this method's works of separation did worse than predicting no change. They are those of ideal, clean faces, and can be many times the measured ones, above all on diamond, SiC and nitrides.", "warnings": ["Nothing tests how far the two crystals would react in time, or whether this interface could be grown. Other faces, endings or oxygen contents can give very different values."], "caution": "Some of these results are doubtful; see the notes after them.", "substrate": {"formula": "CdS", "space_group": "P6_3mc", "lattice_lengths_A": [4.149, 4.149, 6.761], "face": "(11-20)", "cells_in_the_ending": 1, "outer_planes_before_relaxing": "Cd₂S₂, Cd₂S₂ at 2.1 Å", "on_the_relaxed_bare_face": "each element's outermost atom lies at a depth of 0.0 Å for S and 0.6 Å for Cd", "hse06_gap_eV": 2.19, "r2scan_rvv10_gap_without_spin_orbit_coupling_eV": 1.59, "spin_orbit_coupling_included": true, "bare_ionisation_energy_eV": 6.67, "bare_electron_affinity_eV": 4.48}, "film": {"formula": "Ni", "space_group": "Fm-3m", "lattice_lengths_A": [3.469, 3.469, 3.469], "face": "(110)", "cells_in_the_ending": 1, "outer_planes_before_relaxing": "Ni, Ni at 1.2 Å, Ni at 2.5 Å", "note": "The lattice lengths are the unstrained crystal's, and the bare levels the strained film's.", "bare_work_function_eV": 4.5}, "fit": "6 cells of Ni(110) on 1 of CdS(11-20), with [001] along [0001], in 48.6 Å² and 96 atoms; the film is strained by −2.3% and −2.5% in the plane and +2.7% along its normal", "values": {"electron_barrier_eV": -0.01, "hole_barrier_eV": 2.2, "work_of_separation_J_per_m2": 1.96, "shortest_distance_across_A": 2.23, "interface_dipole_eV": 0.03}, "standard_errors": {"electron_barrier_eV": 0.2, "hole_barrier_eV": 0.2, "interface_dipole_eV": 0.2}, "definitions": {"electron_barrier_eV": "The substrate's conduction edge less the Fermi level.", "hole_barrier_eV": "The Fermi level less the substrate's valence edge.", "work_of_separation_J_per_m2": "The energy to part the interface into two relaxed slabs, with the film still strained.", "shortest_distance_across_A": "The shortest distance between an atom of the substrate and one of the film.", "interface_dipole_eV": "How far joining raises the film's levels against the substrate's, from where a common vacuum level puts them.", "standard_errors": "Rough allowances for tied endings, a field in a slab, charge in r²SCAN's bands or a semimetal's gap on the k-mesh. They aren't statistical, and leave out the method's own error."}, "search": ["the learned potential PET-MAD, with D3's dispersion, relaxed 32 placings, and has a work of separation of 2.42 J/m² for this one", "CdS ends, before relaxing and in one cell of its face, in Cd₂S₂, Cd₂S₂ at 2.1 Å", "in the search, ferromagnetic Ni kept its bulk's structure throughout"], "other_endings": [], "bonding": "shortest distance across 2.23 Å (Ni–S, the film's atom first); contacts within 1.17 times their covalent radii and 0.7 Å of both atoms' shortest: Ni–S 20.6 per nm² at 2.23–2.52 Å, Ni–Cd 20.6 per nm² at 2.51–2.77 Å", "structure": {"cell_A": [[6.761, 0.0, 0.0], [0.0, 7.187, 0.0], [0.0, 0.0, 43.2]], "symbols": "Cd Cd S S Cd Cd S S Cd Cd S S Cd Cd S S Cd Cd S S Cd Cd S S Cd Cd S S Cd Cd S S Cd Cd S S Ni Ni Ni Ni Ni Ni Ni Ni Ni Ni Ni Ni Ni Ni Ni Ni Ni Ni Ni Ni Ni Ni Ni Ni Ni Ni Ni Ni Ni Ni Ni Ni Ni Ni Ni Ni Ni Ni Ni Ni Ni Ni Ni Ni Ni Ni Ni Ni Ni Ni Ni Ni Ni Ni Ni Ni Ni Ni Ni Ni", "substrate_atoms": 36, "positions_from_the_learned_potential_A": [[6.43, 4.38, 7.44], [3.05, 2.8, 7.44], [4.12, 4.92, 6.83], [0.74, 2.27, 6.83], [6.75, 1.17, 8.95], [3.37, 6.02, 8.95], [4.19, 1.24, 9.05], [0.81, 5.95, 9.05], [6.74, 4.77, 11.14], [3.36, 2.42, 11.14], [4.19, 4.81, 11.07], [0.81, 2.37, 11.07], [0.0, 1.2, 13.17], [3.38, 5.99, 13.17], [4.22, 1.2, 13.17], [0.84, 5.99, 13.17], [0.0, 4.79, 15.24], [3.38, 2.4, 15.24], [4.22, 4.79, 15.24], [0.84, 2.4, 15.24], [0.0, 1.2, 17.31], [3.38, 5.99, 17.31], [4.22, 1.2, 17.31], [0.84, 5.99, 17.31], [6.7, 4.75, 19.3], [3.32, 2.44, 19.3], [4.18, 4.81, 19.45], [0.8, 2.38, 19.44], [0.01, 1.18, 21.53], [3.39, 6.02, 21.52], [4.24, 1.19, 21.3], [0.86, 6.01, 21.3], [0.25, 4.97, 23.44], [3.63, 2.24, 23.44], [3.67, 5.11, 23.99], [0.29, 2.11, 23.99], [0.28, 0.01, 36.37], [5.35, 6.0, 35.12], [0.28, 0.01, 33.86], [1.97, 6.0, 32.6], [0.28, 0.01, 31.34], [5.35, 6.0, 30.08], [0.28, 0.01, 28.82], [5.35, 6.0, 27.56], [0.28, 0.01, 26.3], [5.35, 6.0, 25.04], [3.66, 0.01, 36.37], [1.97, 6.0, 35.12], [3.66, 0.01, 33.86], [5.35, 6.0, 32.6], [3.66, 0.01, 31.34], [1.97, 6.0, 30.08], [3.66, 0.01, 28.82], [1.97, 6.0, 27.56], [3.66, 0.01, 26.3], [1.97, 6.0, 25.04], [0.28, 2.41, 36.37], [5.35, 1.21, 35.12], [0.28, 2.41, 33.86], [1.97, 1.21, 32.6], [0.28, 2.41, 31.34], [5.35, 1.21, 30.08], [0.28, 2.41, 28.82], [5.35, 1.21, 27.56], [0.28, 2.41, 26.3], [5.35, 1.21, 25.04], [3.66, 2.41, 36.37], [1.97, 1.21, 35.12], [3.66, 2.41, 33.86], [5.35, 1.21, 32.6], [3.66, 2.41, 31.34], [1.97, 1.21, 30.08], [3.66, 2.41, 28.82], [1.97, 1.21, 27.56], [3.66, 2.41, 26.3], [1.97, 1.21, 25.04], [0.28, 4.8, 36.37], [5.35, 3.61, 35.12], [0.28, 4.8, 33.86], [1.97, 3.61, 32.6], [0.28, 4.8, 31.34], [5.35, 3.61, 30.08], [0.28, 4.8, 28.82], [5.35, 3.61, 27.56], [0.28, 4.8, 26.3], [5.35, 3.61, 25.04], [3.66, 4.8, 36.37], [1.97, 3.61, 35.12], [3.66, 4.8, 33.86], [5.35, 3.61, 32.6], [3.66, 4.8, 31.34], [1.97, 3.61, 30.08], [3.66, 4.8, 28.82], [1.97, 3.61, 27.56], [3.66, 4.8, 26.3], [1.97, 3.61, 25.04]], "relaxed_positions_A": [[6.43, 4.38, 7.44], [3.05, 2.8, 7.44], [4.12, 4.92, 6.83], [0.74, 2.27, 6.83], [6.75, 1.17, 8.95], [3.37, 6.02, 8.95], [4.19, 1.24, 9.05], [0.81, 5.95, 9.05], [6.74, 4.77, 11.14], [3.36, 2.42, 11.14], [4.19, 4.81, 11.07], [0.81, 2.37, 11.07], [0.0, 1.2, 13.17], [3.38, 5.99, 13.17], [4.22, 1.2, 13.17], [0.84, 5.99, 13.17], [0.0, 4.79, 15.24], [3.38, 2.4, 15.24], [4.22, 4.79, 15.24], [0.84, 2.4, 15.24], [0.0, 1.2, 17.31], [3.38, 5.99, 17.31], [4.22, 1.2, 17.31], [0.84, 5.99, 17.31], [6.71, 4.75, 19.32], [3.33, 2.44, 19.31], [4.19, 4.8, 19.41], [0.81, 2.39, 19.41], [0.03, 1.22, 21.52], [3.41, 5.98, 21.52], [4.25, 1.17, 21.28], [0.86, 6.03, 21.28], [0.25, 5.26, 23.55], [3.63, 1.94, 23.55], [3.67, 4.94, 23.89], [0.29, 2.27, 23.89], [0.28, 0.01, 36.36], [5.35, 6.0, 35.11], [0.28, 0.01, 33.85], [1.97, 6.0, 32.59], [0.28, 0.01, 31.33], [5.35, 6.0, 30.09], [0.28, 0.01, 28.83], [5.34, 6.0, 27.59], [0.28, -0.06, 26.33], [5.2, 6.03, 25.1], [3.66, 0.01, 36.36], [1.97, 6.0, 35.11], [3.66, 0.01, 33.85], [5.35, 6.0, 32.59], [3.66, 0.01, 31.33], [1.97, 6.0, 30.09], [3.66, 0.02, 28.83], [1.98, 6.0, 27.59], [3.66, 0.08, 26.33], [2.12, 6.02, 25.11], [0.28, 2.41, 36.36], [5.35, 1.21, 35.11], [0.28, 2.41, 33.85], [1.97, 1.21, 32.59], [0.28, 2.41, 31.33], [5.35, 1.21, 30.09], [0.28, 2.41, 28.85], [5.36, 1.21, 27.59], [0.28, 2.44, 26.4], [5.5, 1.19, 25.11], [3.66, 2.41, 36.36], [1.97, 1.21, 35.11], [3.66, 2.41, 33.85], [5.35, 1.21, 32.59], [3.66, 2.41, 31.33], [1.97, 1.21, 30.09], [3.66, 2.41, 28.82], [1.96, 1.21, 27.59], [3.66, 2.39, 26.28], [1.82, 1.18, 25.1], [0.28, 4.8, 36.36], [5.35, 3.6, 35.11], [0.28, 4.8, 33.85], [1.97, 3.6, 32.59], [0.28, 4.8, 31.33], [5.35, 3.6, 30.08], [0.28, 4.8, 28.82], [5.35, 3.61, 27.57], [0.28, 4.82, 26.28], [5.35, 3.61, 24.91], [3.66, 4.8, 36.36], [1.97, 3.6, 35.11], [3.66, 4.8, 33.85], [5.35, 3.6, 32.59], [3.66, 4.8, 31.33], [1.97, 3.61, 30.08], [3.66, 4.8, 28.85], [1.97, 3.6, 27.57], [3.66, 4.77, 26.4], [1.97, 3.6, 24.91]], "largest_force_eV_per_A": 0.065}, "notes_on_the_results": {"warnings": ["The Fermi level has reached r²SCAN's own conduction band, whose carriers hold it back, so the barriers are less sure. The edges are read just behind the relaxed atoms.", "A negative barrier's size isn't reliable, since the edges were corrected after the charge had settled, and the k-mesh misses the band's extremum. It means that there is little or no barrier, and that the other is about the gap."]}, "run_times": ["structure search with the learned potential PET-MAD and D3 (96 atoms): 166 s on 16 vCPUs (AMD EPYC).", "r²SCAN+rVV10 potentials and edges of a bulk crystal in our DFT code (4 atoms): 5 s on 16 vCPUs (Intel Xeon).", "HSE06 band edges of a bulk crystal in our DFT code (4 atoms): 23 s on 16 vCPUs (Intel Xeon).", "r²SCAN+rVV10 relaxation of a slab in our DFT code, 3 runs (36 to 96 atoms): 16 to 1,237 s each on 16 vCPUs (AMD EPYC, Intel Xeon).", "r²SCAN+rVV10 single point of a slab in our DFT code (96 atoms): 787 s on 60 vCPUs (Intel Xeon).", "r²SCAN+rVV10 single point of a slab in our DFT code, 2 runs (36 to 60 atoms): 45 to 87 s each on 16 vCPUs (Intel Xeon)."]}